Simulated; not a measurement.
{"material": "R3m GeTe(11-20) on I4₁/amd HfSiO₄(100)", "family": "junctions of semiconductors and insulators", "design": {"substrate": "HfSiO4", "film": "GeTe", "fit": 1}, "method": "One abrupt interface between two stoichiometric slabs in vacuum, at 0 K, with the film strained to the substrate. Indices are on the axes of each space group's standard setting. Each crystal was relaxed beforehand in r²SCAN+rVV10 in VASP. The learned potential PET-MAD ranked its faces and endings, and with D3 chose the arrangement, and but for magnetic metals and some other magnets set the film's thinning and inner displacements and each slab's far face, which DFT holds as they are. r²SCAN+rVV10 in our DFT code (PAW, 480 eV, dipole correction) relaxed up to 6 Å on each side of the interface, and the same atoms of each slab alone, for up to three pairs of endings. The values are those of the pair with the highest work of separation less the cost of its two cuts, which is the potential's less what the bare slabs gain in DFT. Band edges are those of the unstrained bulk crystals in HSE06, plus any spin–orbit shift, lined up by the atoms' potentials in each slab's middle, and followed to the interface along any field there. The spin–orbit shifts of GeTe are HSE06's own, on that build. They're how far the whole zone's edges move, against the mean potential, when the coupling is turned on. The spin–orbit shifts of HfSiO₄ are from r²SCAN in VASP.", "check_against_measurements": {"summary": "The valence offsets were compared with published measurements on 103 pairs, whatever face was measured, and the conduction offsets on 40, many of them derived from measured gaps. They were 0.91 and 0.93 eV off (root mean square). Half of the valence offsets were within 0.38 eV, but 19 missed by over 1 eV, and the worst by 3.9 eV. Sorted afterwards, those with a face that is said to be made neutral by a partly filled plane, or with a warning of a field, did no better than predicting no change, and those with a gap of over 6 eV were about 1.2 eV off. The work and the dipole are unchecked. About a fifth of the library was added after this comparison: most of its magnets, ordered alloys and semimetals, every crystal of over 24 atoms, and those with Pr, Nd or a noble gas.", "properties": {"valence offset": {"bar": "missed, with a mean error in a change of 0.92 eV, against a bar of 0.35 and 1.76 for predicting no change", "least_change_taken_as_resolved": "0.95 eV"}, "conduction offset": {"bar": "missed, with a mean error in a change of 0.70 eV, against a bar of 0.35 and 1.42 for predicting no change", "least_change_taken_as_resolved": "0.95 eV"}}}, "known_limit": "Our DFT code often warns that a k-mesh, which is shifted off Γ, lacks the crystal's symmetry. For 107 bulk crystals with that warning, the HSE06 gaps were within 0.1 eV of VASP's. Its effect on the slabs is untested.", "warnings": ["Nothing tests how far the two crystals would react in time, or whether this interface could be grown. Other faces, endings or oxygen contents can give very different values."], "caution": "Some of these results are doubtful; see the notes after them.", "substrate": {"formula": "HfSiO4", "space_group": "I4_1/amd", "lattice_lengths_A": [6.557, 6.557, 5.963], "face": "(100)", "cells_in_the_ending": 1, "outer_planes_before_relaxing": "O₂, Hf₂Si₂O₄ at 1.2 Å, O₂ at 2.4 Å", "on_the_relaxed_bare_face": "each element's outermost atom lies at a depth of 0.0 Å for O, 1.1 Å for Si and 1.2 Å for Hf", "hse06_gap_eV": 7.28, "r2scan_rvv10_gap_without_spin_orbit_coupling_eV": 6.06, "spin_orbit_coupling_included": true, "bare_ionisation_energy_eV": 9.15, "bare_electron_affinity_eV": 1.87}, "film": {"formula": "GeTe", "space_group": "R3m", "lattice_lengths_A": [4.177, 4.177, 10.751], "face": "(11-20)", "cells_in_the_ending": 1, "outer_planes_before_relaxing": "GeTe, GeTe at 2.1 Å", "on_the_relaxed_bare_face": "each element's outermost atom lies at a depth of 0.0 Å for Te and 0.3 Å for Ge", "note": "The lattice lengths are the unstrained crystal's, and the bare levels the strained film's.", "hse06_gap_eV": 0.6, "r2scan_rvv10_gap_without_spin_orbit_coupling_eV": 0.55, "spin_orbit_coupling_included": true, "bare_ionisation_energy_eV": 4.65, "bare_electron_affinity_eV": 4.05}, "fit": "3 cells of GeTe(11-20) on 2 of HfSiO₄(100), with [2-201] along [001], in 78.2 Å² and 210 atoms; the film is strained by +2.8% and −2.2% in the plane and −0.7% along its normal", "values": {"valence_offset_eV": 4.64, "conduction_offset_eV": -2.04, "work_of_separation_J_per_m2": 0.7, "shortest_distance_across_A": 2.05, "interface_dipole_eV": 0.13, "alignment": "straddling (type I), with the lower conduction edge in GeTe and the higher valence edge in GeTe"}, "standard_errors": {}, "definitions": {"valence_offset_eV": "The film's valence edge less the substrate's.", "conduction_offset_eV": "The film's conduction edge less the substrate's.", "work_of_separation_J_per_m2": "The energy to part the interface into two relaxed slabs, with the film still strained.", "shortest_distance_across_A": "The shortest distance between an atom of the substrate and one of the film.", "interface_dipole_eV": "How far joining raises the film's levels against the substrate's, from where a common vacuum level puts them."}, "search": ["the learned potential PET-MAD, with D3's dispersion, relaxed 32 placings, and has a work of separation of 0.72 J/m² for this one", "HfSiO₄ ends, before relaxing and in one cell of its face, in O₂, Hf₂Si₂O₄ at 1.2 Å, O₂ at 2.4 Å", "GeTe ends, before relaxing and in one cell of its face, in GeTe, GeTe at 2.1 Å"], "other_endings": [], "bonding": "shortest distance across 2.05 Å (Ge–O, the film's atom first); contacts within 1.17 times their covalent radii and 0.7 Å of both atoms' shortest: Ge–O 2.6 per nm² at 2.05–2.13 Å, Te–Hf 3.8 per nm² at 3.13–3.26 Å", "structure": {"cell_A": [[5.963, 0.0, 0.0], [0.0, 13.114, 0.0], [0.0, 0.0, 56.0]], "symbols": "O O Hf Hf Si Si O O O O O O O O Hf Hf Si Si O O O O O O O O Hf Hf Si Si O O O O O O O O Hf Hf Si Si O O O O O O O O Hf Hf Si Si O O O O O O O O Hf Hf Si Si O O O O O O O O Hf Hf Si Si O O O O O O O O Hf Hf Si Si O O O O O O O O Hf Hf Si Si O O O O O O O O Hf Hf Si Si O O O O O O O O Hf Hf Si Si O O O O O O O O Hf Hf Si Si O O O O O O Ge Te Ge Te Ge Te Ge Te Ge Te Ge Te Ge Te Ge Te Ge Te Ge Te Ge Te Ge Te Ge Te Ge Te Ge Te Ge Te Ge Te Ge Te Ge Te Ge Te Ge Te Ge Te Ge Te Ge Te Ge Te Ge Te Ge Te Ge Te Ge Te Ge Te Ge Te Ge Te Ge Te", "substrate_atoms": 144, "positions_from_the_learned_potential_A": [[4.72, 3.28, 7.29], [5.71, 0.0, 7.29], [1.42, 13.11, 8.53], [3.05, 3.28, 8.53], [5.93, 3.28, 8.35], [4.51, 13.11, 8.35], [1.11, 2.09, 8.34], [3.36, 1.18, 8.35], [1.11, 4.46, 8.34], [3.36, 5.37, 8.34], [5.49, 13.11, 9.7], [4.95, 3.28, 9.7], [1.88, 6.56, 10.55], [2.59, 3.28, 10.54], [4.49, 3.28, 11.75], [5.94, 6.56, 11.75], [2.97, 6.56, 11.76], [1.5, 3.28, 11.76], [4.04, 5.34, 11.76], [0.43, 4.49, 11.76], [4.04, 1.21, 11.76], [0.43, 2.06, 11.76], [2.57, 3.28, 12.97], [1.9, 6.56, 12.97], [4.89, 3.28, 13.82], [5.55, 6.56, 13.82], [1.49, 6.56, 15.04], [2.98, 3.28, 15.04], [0.0, 3.28, 15.04], [4.47, 6.56, 15.04], [1.08, 2.07, 15.04], [3.4, 1.21, 15.04], [1.08, 4.49, 15.04], [3.4, 5.34, 15.04], [5.55, 0.0, 16.25], [4.89, 3.28, 16.25], [1.9, 6.56, 17.1], [2.57, 3.28, 17.1], [4.47, 3.28, 18.32], [0.0, 6.56, 18.32], [2.98, 6.56, 18.32], [1.49, 3.28, 18.32], [4.06, 5.34, 18.32], [0.41, 4.49, 18.32], [4.06, 1.21, 18.32], [0.41, 2.07, 18.32], [2.57, 3.28, 19.53], [1.9, 6.56, 19.53], [4.89, 3.28, 20.38], [5.55, 6.56, 20.38], [1.5, 6.56, 21.56], [2.97, 3.28, 21.56], [5.96, 3.28, 21.59], [4.47, 6.56, 21.58], [1.06, 2.06, 21.61], [3.4, 1.21, 21.61], [1.07, 4.49, 21.61], [3.4, 5.34, 21.6], [5.54, 13.11, 22.83], [4.88, 3.27, 22.81], [1.93, 6.55, 23.64], [2.57, 3.25, 23.68], [4.46, 3.3, 24.84], [5.96, 13.11, 24.85], [2.98, 0.0, 24.89], [1.48, 3.27, 24.88], [4.06, 5.37, 24.94], [0.41, 4.48, 24.79], [4.07, 1.21, 24.92], [0.38, 2.08, 24.95], [2.57, 3.29, 26.09], [1.87, 0.05, 26.07], [4.72, 9.83, 7.29], [5.71, 6.56, 7.29], [1.42, 6.56, 8.53], [3.05, 9.83, 8.53], [5.93, 9.83, 8.35], [4.51, 6.55, 8.35], [1.11, 8.65, 8.34], [3.36, 7.74, 8.35], [1.11, 11.02, 8.34], [3.36, 11.93, 8.34], [5.49, 6.56, 9.7], [4.95, 9.84, 9.7], [1.88, 13.11, 10.55], [2.59, 9.84, 10.54], [4.49, 9.84, 11.75], [5.94, 13.11, 11.75], [2.97, 13.11, 11.76], [1.5, 9.83, 11.76], [4.04, 11.9, 11.76], [0.43, 11.05, 11.76], [4.04, 7.77, 11.76], [0.43, 8.62, 11.76], [2.57, 9.84, 12.97], [1.9, 13.11, 12.97], [4.89, 9.84, 13.82], [5.55, 13.11, 13.82], [1.49, 13.11, 15.04], [2.98, 9.84, 15.04], [0.0, 9.84, 15.04], [4.47, 13.11, 15.04], [1.08, 8.62, 15.04], [3.4, 7.77, 15.04], [1.08, 11.05, 15.04], [3.4, 11.9, 15.04], [5.55, 6.56, 16.25], [4.89, 9.84, 16.25], [1.9, 13.11, 17.1], [2.57, 9.84, 17.1], [4.47, 9.84, 18.32], [0.0, 13.11, 18.32], [2.98, 13.11, 18.32], [1.49, 9.84, 18.32], [4.06, 11.9, 18.32], [0.41, 11.05, 18.32], [4.06, 7.77, 18.32], [0.41, 8.62, 18.32], [2.57, 9.84, 19.53], [1.9, 13.11, 19.53], [4.89, 9.84, 20.38], [5.55, 13.11, 20.38], [1.5, 0.0, 21.56], [2.97, 9.84, 21.56], [5.96, 9.84, 21.58], [4.47, 13.11, 21.59], [1.07, 8.63, 21.61], [3.41, 7.78, 21.6], [1.07, 11.05, 21.61], [3.4, 11.9, 21.6], [5.55, 6.56, 22.8], [4.88, 9.85, 22.81], [1.9, 13.1, 23.68], [2.57, 9.87, 23.69], [4.46, 9.81, 24.83], [0.03, 6.56, 24.8], [2.93, 6.56, 24.93], [1.5, 9.84, 24.91], [4.06, 11.9, 24.91], [0.39, 11.03, 24.99], [4.05, 7.75, 24.92], [0.41, 8.64, 24.8], [2.6, 9.83, 26.11], [1.78, 6.54, 26.05], [2.42, 13.09, 48.41], [5.1, 13.08, 48.71], [5.25, 11.02, 46.84], [2.15, 10.86, 46.62], [2.42, 0.2, 44.39], [5.15, 13.1, 44.48], [5.29, 11.22, 42.42], [2.16, 10.92, 42.42], [2.31, 0.3, 40.35], [5.15, 13.11, 40.35], [5.29, 11.22, 38.27], [2.16, 10.92, 38.28], [2.31, 0.3, 36.2], [5.15, 13.11, 36.2], [5.29, 11.22, 34.12], [2.16, 10.92, 34.13], [2.39, 0.21, 32.11], [5.15, 13.1, 32.05], [5.19, 11.0, 29.82], [2.31, 10.78, 29.94], [2.01, 13.09, 28.07], [5.21, 13.09, 27.94], [2.42, 4.35, 48.41], [5.1, 4.34, 48.71], [5.25, 2.28, 46.84], [2.15, 2.12, 46.62], [2.42, 4.57, 44.39], [5.15, 4.36, 44.48], [5.29, 2.48, 42.42], [2.16, 2.18, 42.42], [2.31, 4.67, 40.35], [5.15, 4.37, 40.35], [5.29, 2.48, 38.27], [2.16, 2.18, 38.28], [2.31, 4.67, 36.2], [5.15, 4.37, 36.2], [5.29, 2.48, 34.12], [2.16, 2.18, 34.13], [2.31, 4.62, 32.02], [5.14, 4.38, 32.02], [5.26, 2.34, 29.88], [2.16, 2.24, 29.9], [2.44, 4.29, 27.88], [5.19, 4.2, 27.82], [2.42, 8.72, 48.41], [5.1, 8.71, 48.71], [5.25, 6.65, 46.84], [2.15, 6.49, 46.62], [2.42, 8.94, 44.39], [5.15, 8.73, 44.48], [5.29, 6.85, 42.42], [2.16, 6.55, 42.42], [2.31, 9.04, 40.35], [5.15, 8.74, 40.35], [5.29, 6.85, 38.27], [2.16, 6.55, 38.28], [2.31, 9.04, 36.2], [5.15, 8.74, 36.2], [5.29, 6.85, 34.12], [2.16, 6.55, 34.13], [2.34, 8.84, 32.0], [5.2, 8.72, 32.04], [5.34, 6.78, 29.96], [2.18, 6.57, 30.04], [2.45, 8.82, 27.91], [5.29, 8.81, 27.87]], "relaxed_positions_A": [[4.72, 3.28, 7.29], [5.71, 0.0, 7.29], [1.42, 13.11, 8.53], [3.05, 3.28, 8.53], [5.93, 3.28, 8.35], [4.51, 13.11, 8.35], [1.11, 2.09, 8.34], [3.36, 1.18, 8.35], [1.11, 4.46, 8.34], [3.36, 5.37, 8.34], [5.49, 13.11, 9.7], [4.95, 3.28, 9.7], [1.88, 6.56, 10.55], [2.59, 3.28, 10.54], [4.49, 3.28, 11.75], [5.94, 6.56, 11.75], [2.97, 6.56, 11.76], [1.5, 3.28, 11.76], [4.04, 5.34, 11.76], [0.43, 4.49, 11.76], [4.04, 1.21, 11.76], [0.43, 2.06, 11.76], [2.57, 3.28, 12.97], [1.9, 6.56, 12.97], [4.89, 3.28, 13.82], [5.55, 6.56, 13.82], [1.49, 6.56, 15.04], [2.98, 3.28, 15.04], [0.0, 3.28, 15.04], [4.47, 6.56, 15.04], [1.08, 2.07, 15.04], [3.4, 1.21, 15.04], [1.08, 4.49, 15.04], [3.4, 5.34, 15.04], [5.55, 0.0, 16.25], [4.89, 3.28, 16.25], [1.9, 6.56, 17.1], [2.57, 3.28, 17.1], [4.47, 3.28, 18.32], [0.0, 6.56, 18.32], [2.98, 6.56, 18.32], [1.49, 3.28, 18.32], [4.06, 5.34, 18.32], [0.41, 4.49, 18.32], [4.06, 1.21, 18.32], [0.41, 2.07, 18.32], [2.57, 3.28, 19.53], [1.9, 6.56, 19.53], [4.89, 3.28, 20.38], [5.55, 6.56, 20.38], [1.5, 6.55, 21.59], [2.97, 3.28, 21.6], [5.95, 3.28, 21.6], [4.47, 6.56, 21.59], [1.06, 2.06, 21.6], [3.4, 1.21, 21.6], [1.07, 4.49, 21.59], [3.4, 5.34, 21.59], [5.55, 13.11, 22.82], [4.87, 3.28, 22.81], [1.93, 6.55, 23.63], [2.55, 3.25, 23.65], [4.44, 3.29, 24.88], [5.96, 13.12, 24.89], [2.98, -0.0, 24.89], [1.5, 3.27, 24.9], [4.07, 5.37, 24.91], [0.41, 4.48, 24.81], [4.07, 1.2, 24.88], [0.38, 2.08, 24.96], [2.62, 3.27, 26.06], [1.87, 0.04, 26.07], [4.72, 9.83, 7.29], [5.71, 6.56, 7.29], [1.42, 6.56, 8.53], [3.05, 9.83, 8.53], [5.93, 9.83, 8.35], [4.51, 6.55, 8.35], [1.11, 8.65, 8.34], [3.36, 7.74, 8.35], [1.11, 11.02, 8.34], [3.36, 11.93, 8.34], [5.49, 6.56, 9.7], [4.95, 9.84, 9.7], [1.88, 13.11, 10.55], [2.59, 9.84, 10.54], [4.49, 9.84, 11.75], [5.94, 13.11, 11.75], [2.97, 13.11, 11.76], [1.5, 9.83, 11.76], [4.04, 11.9, 11.76], [0.43, 11.05, 11.76], [4.04, 7.77, 11.76], [0.43, 8.62, 11.76], [2.57, 9.84, 12.97], [1.9, 13.11, 12.97], [4.89, 9.84, 13.82], [5.55, 13.11, 13.82], [1.49, 13.11, 15.04], [2.98, 9.84, 15.04], [0.0, 9.84, 15.04], [4.47, 13.11, 15.04], [1.08, 8.62, 15.04], [3.4, 7.77, 15.04], [1.08, 11.05, 15.04], [3.4, 11.9, 15.04], [5.55, 6.56, 16.25], [4.89, 9.84, 16.25], [1.9, 13.11, 17.1], [2.57, 9.84, 17.1], [4.47, 9.84, 18.32], [0.0, 13.11, 18.32], [2.98, 13.11, 18.32], [1.49, 9.84, 18.32], [4.06, 11.9, 18.32], [0.41, 11.05, 18.32], [4.06, 7.77, 18.32], [0.41, 8.62, 18.32], [2.57, 9.84, 19.53], [1.9, 13.11, 19.53], [4.89, 9.84, 20.38], [5.55, 13.11, 20.38], [1.49, 0.0, 21.6], [2.97, 9.84, 21.6], [5.96, 9.83, 21.6], [4.48, 13.11, 21.6], [1.07, 8.62, 21.6], [3.41, 7.77, 21.59], [1.07, 11.05, 21.6], [3.4, 11.9, 21.59], [5.56, 6.56, 22.8], [4.87, 9.84, 22.81], [1.9, 13.1, 23.66], [2.56, 9.87, 23.67], [4.46, 9.81, 24.87], [0.04, 6.55, 24.83], [2.94, 6.56, 24.92], [1.5, 9.84, 24.91], [4.06, 11.89, 24.89], [0.39, 11.03, 24.98], [4.05, 7.76, 24.88], [0.41, 8.63, 24.79], [2.61, 9.82, 26.1], [1.78, 6.56, 26.04], [2.48, 13.11, 48.41], [5.17, 13.1, 48.71], [5.31, 11.04, 46.84], [2.22, 10.88, 46.63], [2.48, 0.22, 44.4], [5.21, 13.12, 44.49], [5.35, 11.24, 42.43], [2.23, 10.95, 42.43], [2.37, 0.32, 40.35], [5.21, 13.13, 40.36], [5.35, 11.24, 38.28], [2.23, 10.95, 38.28], [2.37, 0.32, 36.2], [5.21, 13.13, 36.21], [5.35, 11.24, 34.13], [2.23, 10.95, 34.13], [2.43, 0.24, 32.15], [5.19, 13.11, 32.04], [5.28, 11.05, 29.83], [2.24, 10.8, 29.96], [2.15, 13.11, 28.1], [5.14, 13.11, 27.91], [2.48, 4.37, 48.41], [5.17, 4.36, 48.71], [5.31, 2.3, 46.84], [2.22, 2.14, 46.63], [2.48, 4.59, 44.4], [5.21, 4.38, 44.49], [5.35, 2.5, 42.43], [2.23, 2.2, 42.43], [2.37, 4.69, 40.35], [5.21, 4.39, 40.36], [5.35, 2.5, 38.28], [2.23, 2.2, 38.28], [2.37, 4.69, 36.2], [5.21, 4.39, 36.21], [5.35, 2.5, 34.13], [2.23, 2.2, 34.13], [2.36, 4.66, 32.09], [5.19, 4.4, 32.02], [5.3, 2.38, 29.91], [2.18, 2.22, 29.94], [2.4, 4.35, 28.04], [5.16, 4.25, 27.85], [2.48, 8.74, 48.41], [5.17, 8.73, 48.71], [5.31, 6.67, 46.84], [2.22, 6.51, 46.63], [2.48, 8.97, 44.4], [5.21, 8.75, 44.49], [5.35, 6.87, 42.43], [2.23, 6.57, 42.43], [2.37, 9.06, 40.35], [5.21, 8.76, 40.36], [5.35, 6.87, 38.28], [2.23, 6.57, 38.28], [2.37, 9.06, 36.2], [5.21, 8.76, 36.21], [5.35, 6.87, 34.13], [2.23, 6.57, 34.13], [2.39, 8.95, 32.09], [5.23, 8.73, 32.04], [5.36, 6.76, 30.02], [2.22, 6.53, 30.02], [2.44, 8.81, 27.97], [5.22, 8.8, 27.87]], "largest_force_eV_per_A": 0.062}, "notes_on_the_results": {"warnings": ["The comparison with measurements had no search of the whole zone, and took every spin–orbit shift from r²SCAN, so it doesn't test how the edges of GeTe are found here."]}, "run_times": ["structure search with the learned potential PET-MAD and D3 (210 atoms): 593 s on 16 vCPUs (AMD EPYC).", "r²SCAN+rVV10 potentials and edges of a bulk crystal in our DFT code, 2 runs (2 to 12 atoms): 7 to 11 s each on 16 vCPUs (AMD EPYC).", "HSE06 band edges of a bulk crystal in our DFT code, 2 runs (2 to 12 atoms): 11 to 29 s each on 16 vCPUs (AMD EPYC, Intel Xeon).", "r²SCAN+rVV10 relaxation of a slab in our DFT code, 3 runs (66 to 210 atoms): 108 to 1,944 s each on 16 vCPUs (AMD EPYC, Intel Xeon).", "r²SCAN+rVV10 single point of a slab in our DFT code, 3 runs (66 to 210 atoms): 41 to 417 s each on 16 vCPUs (AMD EPYC).", "HSE06 band edges of HfSiO₄, at listed points and over the zone, in our DFT code (12 atoms): 19 s on 16 vCPUs (AMD EPYC).", "HSE06 band edges of GeTe, at listed points and over the zone, in our DFT code (2 atoms): 11 s on 16 vCPUs (AMD EPYC).", "HSE06 band edges of GeTe over the zone, without and with spin–orbit coupling, each started from r²SCAN, in our DFT code (2 atoms): 110 s on 16 vCPUs (Intel Xeon)."]}